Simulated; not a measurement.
{"series": "Substitutional Nb at the 1/2⟨110⟩ 60° dislocation in fcc elements", "what_changes": "the host", "about": "These values are gathered from the members' own records, and the series may have further members that aren't given here. A pair of members is compared in the methods that have both. The methods disagree on it if two put it in opposite orders, each by more than any stated margin, and it's otherwise too close to tell if one is within that margin. Signs are counted likewise. A percentage is null where the mean size is within the margin. Agreement between methods doesn't show that they're right.", "quantities": [{"quantity": "the binding energy at the best place found, in eV (positive for attraction)", "methods_and_checks": ["Plane-wave PAW DFT, on periodic arrays of dislocations 1 to 4 nm apart. PBEsol relaxed the structures, or RPBE those of Fe, Co and Ni, and the other methods are single points. This kind of calculation narrowly missed its check against measurements. r²SCAN gave 9 of 13 bindings within a factor of 1.5 (median error 18%), while H in Al, N in Fe, O in Ta and Ag in Al were 36 to 70% too weak. Differences between like cases had 13 of 16 signs right, but a median error of 53%, where 50% was allowed. That covers only the hosts Al, Fe, Ni, Cu, Ag, Ta and W."], "members": [{"member": "Al", "note": "Its record lists doubts.", "PBEsol": -0.02, "r²SCAN": -0.01, "RPBE": -0.02}, {"member": "Cu"}, {"member": "Rh"}, {"member": "Ir"}, {"member": "Pt", "PBEsol": 0.11, "r²SCAN": 0.08, "RPBE": 0.07}, {"member": "Au", "note": "Its record lists doubts.", "PBEsol": -0.07, "r²SCAN": -0.07, "RPBE": -0.07}]}]}